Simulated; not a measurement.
{"series": "Core-level shifts of the host's atoms around an interstitial guest next to an interstitial H in rhombohedral LaAlO₃", "what_changes": "the guest and the charge, and with them at times the shape or the kind of site", "about": "These values are gathered from the members' own records, and the series may have further members that aren't given here. A pair of members is compared in the methods that have both. The methods disagree on it if two put it in opposite orders, each by more than any stated margin, and it's otherwise too close to tell if one is within that margin. Signs are counted likewise. A percentage is null where the mean size is within the margin. Agreement between methods doesn't show that they're right.", "quantities": [{"quantity": "the O 1s shift of any O that is bonded to H, or else of the defect's own O, or else of the one whose bonds it changes most, or if our count of bonds finds none, of the one within 5.5 Å that has the largest initial-state shift, against its own site in the perfect crystal (or, if it's on none, the mean of the sites), in eV", "methods_and_checks": ["Each is a ΔSCF shift in VASP, with a whole core hole, on r²SCAN's structure in a cell of 160 sites, and is positive for a higher binding energy. A small v is a vacancy. This method missed its lab check: r²SCAN's shifts of hosts' atoms were a mean 56% off those measured for the same bonds at surfaces, at interfaces and in films, mostly too large at charged defects and too small at neutral ones, and its shifts of guests were 89% off. That of Si–H in silicon had the wrong sign, and no metal's line was checked."], "members": [{"member": "H_i–H_i(+2)", "note": "The O is on or near a site of its own, 1.0 Å from the nearest part of the defect, and has 1 H at 0.98 Å, 2 Al at 1.96 to 2.03 Å and 4 La at 2.59 to 3.03 Å.", "r²SCAN": 2.63, "HSE06": 2.64, "PBEsol": 2.41}, {"member": "H_i–H_i(0)", "note": "The O is on or near a site of its own, 2.1 Å from the nearest part of the defect, and has 2 Al at 1.91 Å and 4 La at 2.45 to 3.10 Å.", "r²SCAN": -0.22, "HSE06": -0.23, "PBEsol": -0.2}], "agreement": {"margin": 0.1, "all methods": {"on_each_member's_sign": {"agree": 2, "disagree": 0}, "on_each_pair's_order": {"agree": 1, "disagree": 0}}, "HSE06 against r²SCAN": {"on_each_member's_sign": {"agree": 2, "disagree": 0}, "on_each_pair's_order": {"agree": 1, "disagree": 0}, "mean_difference": 0.0, "mean_absolute_difference_as_percent_of_the_mean_size": 0.7, "mean_absolute_difference_in_changes_between_members_as_percent_of_their_mean_size": 0.7}, "PBEsol against r²SCAN": {"on_each_member's_sign": {"agree": 2, "disagree": 0}, "on_each_pair's_order": {"agree": 1, "disagree": 0}, "mean_difference": -0.1, "mean_absolute_difference_as_percent_of_the_mean_size": 8.4, "mean_absolute_difference_in_changes_between_members_as_percent_of_their_mean_size": 8.4}}}, {"quantity": "the Al 2p shift of the defect's own Al, or else of the one whose bonds it changes most, or if our count of bonds finds none, of the one within 5.5 Å that has the largest initial-state shift, against its own site in the perfect crystal (or, if it's on none, the mean of the sites), in eV", "methods_and_checks": ["Each is a ΔSCF shift in VASP, with a whole core hole, on r²SCAN's structure in a cell of 160 sites, and is positive for a higher binding energy. A small v is a vacancy. This method missed its lab check: r²SCAN's shifts of hosts' atoms were a mean 56% off those measured for the same bonds at surfaces, at interfaces and in films, mostly too large at charged defects and too small at neutral ones, and its shifts of guests were 89% off. That of Si–H in silicon had the wrong sign, and no metal's line was checked. In our tests on a few gas molecules, the frozen core of this PAW file for Al put two Al 2p shifts a mean 0.15 eV (12%) off all-electron ΔSCF's in PySCF."], "members": [{"member": "H_i–H_i(+2)", "note": "The Al is on or near a site of its own, 2.0 Å from the nearest part of the defect, and has 6 O at 1.82 to 2.03 Å. It was chosen for its initial-state shift.", "r²SCAN": 0.49, "HSE06": 0.5, "PBEsol": 0.46}, {"member": "H_i–H_i(0)", "note": "The Al is on or near a site of its own, 2.4 Å from the nearest part of the defect, and has 6 O at 1.90 to 1.93 Å. It was chosen for its initial-state shift.", "r²SCAN": 0.09, "HSE06": 0.09, "PBEsol": 0.09}], "agreement": {"margin": 0.1, "all methods": {"on_each_member's_sign": {"agree": 1, "disagree": 0, "too_close_to_tell": 1}, "on_each_pair's_order": {"agree": 1, "disagree": 0}}, "HSE06 against r²SCAN": {"on_each_member's_sign": {"agree": 1, "disagree": 0, "too_close_to_tell": 1}, "on_each_pair's_order": {"agree": 1, "disagree": 0}, "mean_difference": 0.005, "mean_absolute_difference_as_percent_of_the_mean_size": 1.7, "mean_absolute_difference_in_changes_between_members_as_percent_of_their_mean_size": 2.5}, "PBEsol against r²SCAN": {"on_each_member's_sign": {"agree": 1, "disagree": 0, "too_close_to_tell": 1}, "on_each_pair's_order": {"agree": 1, "disagree": 0}, "mean_difference": -0.015, "mean_absolute_difference_as_percent_of_the_mean_size": 5.2, "mean_absolute_difference_in_changes_between_members_as_percent_of_their_mean_size": 7.5}}}]}